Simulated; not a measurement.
{"series": "Wet etching by H₂PO₄⁻, with 3 further water molecules: Si–OSiH₃, with OH or NH₂ on the centre", "what_changes": "the number of NH₂ groups on the centre", "about": "These values are gathered from the members' own records, and the series may have further members that aren't given here. A pair of members is compared in the methods that have both. The methods disagree on it if two put it in opposite orders, each by more than any stated margin, and it's otherwise too close to tell if one is within that margin. Signs are counted likewise. A percentage is null where the mean size is within the margin. Agreement between methods doesn't show that they're right.", "quantities": [{"quantity": "the free-energy barrier at 25 °C, in kJ/mol, as the largest rise from the separate reactants, their complex or an intermediate", "methods_and_checks": ["Each cluster is a free molecule, whose name gives the bond that breaks after a dash, or as atoms 1 and 2 of its SMILES, and one step's rate isn't a film's etch rate. The functionals' values are def2-TZVPD single points by PySCF 2.15.1, in SMD water unless another continuum is named, on B3LYP-D4's structures, which a learned potential proposed, and with B3LYP-D4's vibrations. Any CCSD(T) is Psi4 1.11's DLPNO, with MP2's correction to the basis limit and ωB97M-V's solvation. The separate reactants are the cluster alone, and the etchant with its waters, each at 1 mol/L but for water, which is pure. Every method's barrier is along the path whose top is the lowest found by ωB97M-V, though it may start from a minimum beside that path, and every method's highest free energy is on that same path, which needn't be the lowest by the other methods. These calculations missed their check against measurements. ωB97M-V's barriers are 13 kJ/mol (17%) off on average for molecules in water, and order 49 of 53 clearly different pairs rightly, but its differences are about as far off as the measured ones are large. Against films' etch rates it's 27 kJ/mol (30%) off for Si, Ge and their compounds, and 44 (54%) too low for metals' oxides. It orders only 24 of 35 clear pairs of films rightly, and wrongly makes nitride faster than silica in dilute HF, and Ge slower than Si in H₂O₂."]}, {"quantity": "the path's highest free energy above the separate reactants at 25 °C, in kJ/mol", "methods_and_checks": ["Each cluster is a free molecule, whose name gives the bond that breaks after a dash, or as atoms 1 and 2 of its SMILES, and one step's rate isn't a film's etch rate. The functionals' values are def2-TZVPD single points by PySCF 2.15.1, in SMD water unless another continuum is named, on B3LYP-D4's structures, which a learned potential proposed, and with B3LYP-D4's vibrations. Any CCSD(T) is Psi4 1.11's DLPNO, with MP2's correction to the basis limit and ωB97M-V's solvation. The separate reactants are the cluster alone, and the etchant with its waters, each at 1 mol/L but for water, which is pure. Every method's barrier is along the path whose top is the lowest found by ωB97M-V, though it may start from a minimum beside that path, and every method's highest free energy is on that same path, which needn't be the lowest by the other methods. These calculations missed their check against measurements. ωB97M-V's barriers are 13 kJ/mol (17%) off on average for molecules in water, and order 49 of 53 clearly different pairs rightly, but its differences are about as far off as the measured ones are large. Against films' etch rates it's 27 kJ/mol (30%) off for Si, Ge and their compounds, and 44 (54%) too low for metals' oxides. It orders only 24 of 35 clear pairs of films rightly, and wrongly makes nitride faster than silica in dilute HF, and Ge slower than Si in H₂O₂."], "members": [{"member": "Si(OH)₃–OSiH₃", "ωB97M-V": 61.8, "PBE0-D3(BJ)": 63.8, "r²SCAN-D4": 59.5, "LC-ωPBE-D3(BJ)": 64.2}, {"member": "Si(NH₂)(OH)₂–OSiH₃", "ωB97M-V": 39.8, "PBE0-D3(BJ)": 35.8, "r²SCAN-D4": 28.8, "LC-ωPBE-D3(BJ)": 35.7, "ωB97M-V in C-PCM": 44.7}, {"member": "Si(NH₂)₂(OH)–OSiH₃", "ωB97M-V": 35.0, "PBE0-D3(BJ)": 31.2, "r²SCAN-D4": 25.0, "LC-ωPBE-D3(BJ)": 31.6, "ωB97M-V in C-PCM": 41.7}, {"member": "Si(NH₂)₃–OSiH₃", "ωB97M-V": 39.2, "PBE0-D3(BJ)": 33.0, "r²SCAN-D4": 30.2, "LC-ωPBE-D3(BJ)": 32.8, "ωB97M-V in C-PCM": 68.8}]}]}